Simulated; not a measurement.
{"material": "I4₁/amd BaCu₂O₂(100) on Pnma GdScO₃(110)", "family": "junctions of semiconductors and insulators", "design": {"substrate": "GdScO3", "film": "BaCu2O2", "fit": 1}, "method": "One abrupt interface between two stoichiometric slabs in vacuum, at 0 K, with the film strained to the substrate. Each crystal was relaxed beforehand in r²SCAN+rVV10 in VASP. The learned potential PET-MAD ranked its faces and endings, and with D3 chose the arrangement, and but for a ferromagnet set the film's thinning and inner displacements and each slab's far face, which DFT holds as they are. r²SCAN+rVV10 in our DFT code (PAW, 480 eV, dipole correction) relaxed up to 6 Å on each side of the interface, and the same atoms of each slab alone, for up to three pairs of endings. The values are those of the pair with the highest work of separation less what its two cuts cost in the potential. Band edges are those of the unstrained bulk crystals in HSE06, plus any spin–orbit shift from r²SCAN in VASP, lined up by the atoms' potentials in each slab's middle, and followed to the interface along any field there.", "check_against_measurements": {"summary": "The valence offsets were compared with published measurements on 103 pairs, whatever face was measured, and the conduction offsets on 40, many of them derived from measured gaps. They were 0.91 and 0.93 eV off (root mean square). Half of the valence offsets were within 0.38 eV, but 19 missed by over 1 eV, and the worst by 3.9 eV. Sorted afterwards, those with a face that is said to be made neutral by a partly filled plane, or with a warning of a field, did no better than predicting no change, and those with a gap of over 6 eV were about 1.2 eV off. The work and the dipole are unchecked. About a fifth of the library was added after this comparison: most of its magnets, ordered alloys and semimetals, every crystal of over 24 atoms, and those with Pr, Nd or a noble gas.", "properties": {"valence offset": {"bar": "missed, with a mean error in a change of 0.92 eV, against a bar of 0.35 and 1.76 for predicting no change", "least_change_taken_as_resolved": "0.95 eV"}, "conduction offset": {"bar": "missed, with a mean error in a change of 0.70 eV, against a bar of 0.35 and 1.42 for predicting no change", "least_change_taken_as_resolved": "0.95 eV"}}}, "warnings": ["The 4f electrons of Gd are held in the core, as for a trivalent atom.", "Nothing tests whether the two crystals would react, or whether this interface could be grown. Other faces, endings or oxygen contents can give very different values."], "caution": "Some of these results are doubtful; see the notes after them.", "substrate": {"formula": "GdScO3", "space_group": "Pnma", "lattice_lengths_A": [5.74, 7.91, 5.451], "face": "(110)", "cells_in_the_ending": 1, "outer_planes_before_relaxing": "O₂, GdO at 0.7 Å, Sc₂ at 1.4 Å, GdO at 2.1 Å", "hse06_gap_eV": 6.28, "spin_orbit_coupling_included": true, "bare_ionisation_energy_eV": 7.43, "bare_electron_affinity_eV": 1.14}, "film": {"formula": "BaCu2O2", "space_group": "I4_1/amd", "lattice_lengths_A": [5.693, 5.693, 10.027], "face": "(100)", "cells_in_the_ending": 1, "outer_planes_before_relaxing": "Cu, Ba₂Cu₂O₄ at 1.4 Å, Cu₂ at 2.8 Å", "hse06_gap_eV": 2.58, "spin_orbit_coupling_included": true, "bare_ionisation_energy_eV": 3.86, "bare_electron_affinity_eV": 1.28}, "fit": "1 cell of BaCu₂O₂(100) on 1 of GdScO₃(110), with [010] along [001], in 53.3 Å² and 150 atoms; the film is strained by −2.5% and −4.2% in the plane and +3.9% along its normal", "values": {"valence_offset_eV": 1.75, "conduction_offset_eV": -1.95, "work_of_separation_J_per_m2": 1.63, "shortest_distance_across_A": 1.87, "interface_dipole_eV": -1.82, "alignment": "straddling (type I), with the lower conduction edge in BaCu₂O₂ and the higher valence edge in BaCu₂O₂"}, "standard_errors": {"work_of_separation_J_per_m2": 0.08, "valence_offset_eV": 0.41, "conduction_offset_eV": 0.41, "interface_dipole_eV": 1.26, "shortest_distance_across_A": 0.03}, "definitions": {"valence_offset_eV": "The film's valence edge less the substrate's.", "conduction_offset_eV": "The film's conduction edge less the substrate's.", "work_of_separation_J_per_m2": "The energy to part the interface into two relaxed slabs, with the film still strained.", "shortest_distance_across_A": "The shortest distance between an atom of the substrate and one of the film.", "interface_dipole_eV": "How far joining raises the film's levels against the substrate's, from where a common vacuum level puts them.", "standard_errors": "Rough allowances for tied endings, a field in a slab or charge in r²SCAN's bands. They aren't statistical, and leave out the method's own error."}, "search": ["the learned potential PET-MAD, with D3's dispersion, relaxed 32 placings of 2 pairs of endings, and has a work of separation of 1.67 J/m² for this one", "GdScO₃ ends, before relaxing and in one cell of its face, in O₂, GdO at 0.7 Å, Sc₂ at 1.4 Å, GdO at 2.1 Å", "BaCu₂O₂ ends, before relaxing and in one cell of its face, in Cu, Ba₂Cu₂O₄ at 1.4 Å, Cu₂ at 2.8 Å", "the potential has no spin, and was given Y in place of Gd"], "other_endings": ["in the same DFT with GdScO₃ ending in Gd, O₂ at 0.4 Å, O at 0.9 Å, Sc₂ at 1.5 Å, which ranks 0.07 J/m² behind: valence offset +2.56 eV, conduction offset −1.14 eV, dipole +0.69 eV and work of separation 1.47 J/m²", "another pair of endings ties with the first, in this ranking or in the potential's alone, so its values could have come first"], "bonding": "shortest distance across 1.87 Å (Cu–O, the film's atom first); contacts within 1.17 times their covalent radii and 0.7 Å of both atoms' shortest: Cu–O 1.9 per nm² at 1.87 Å, O–Sc 1.9 per nm² at 2.12 Å, O–Gd 1.9 per nm² at 2.24 Å, Ba–O 3.8 per nm² at 2.39–2.52 Å", "structure": {"cell_A": [[5.451, 0.0, 0.0], [0.0, 9.773, 0.0], [0.0, 0.0, 51.84]], "symbols": "O O Gd O Sc Sc O Gd O O O O Gd O Sc Sc O Gd O O O O Gd O Sc Sc O Gd O O O O Gd O Sc Sc O Gd O O O O Gd O Sc Sc O Gd O O O O Gd O Sc Sc O Gd O O O O Gd O Sc Sc O Gd O O O O Gd O Sc Sc O Gd O O Cu Ba Ba Cu Cu O O O O Cu Cu Ba Ba Cu Cu O O O O Cu Cu Ba Ba Cu Cu O O O O Cu Cu Ba Ba Cu Cu O O O O Cu Cu Ba Ba Cu Cu O O O O Cu Cu Ba Ba Cu Cu O O O O Cu Cu Ba Ba Cu Cu O O O O Cu", "substrate_atoms": 80, "positions_from_the_learned_potential_A": [[0.71, 5.68, 6.53], [3.46, 7.31, 7.07], [2.66, 5.28, 7.1], [3.91, 3.26, 7.25], [2.58, 2.1, 8.07], [5.28, 6.84, 7.78], [1.36, 0.52, 8.28], [2.69, 8.53, 8.76], [1.79, 3.82, 8.75], [4.29, 5.5, 9.01], [1.56, 6.65, 9.11], [4.81, 8.36, 9.28], [5.11, 3.49, 9.16], [3.84, 1.46, 9.48], [0.12, 0.34, 10.03], [2.61, 5.22, 10.2], [1.7, 9.03, 10.77], [0.07, 7.07, 11.01], [0.76, 2.15, 10.92], [3.74, 3.74, 11.2], [1.03, 5.05, 11.45], [3.4, 6.63, 11.55], [2.86, 1.69, 11.59], [4.42, 9.54, 11.83], [2.73, 8.43, 12.43], [0.0, 3.54, 12.43], [1.04, 7.36, 13.03], [2.63, 5.35, 13.3], [2.05, 0.43, 13.35], [4.41, 2.1, 13.55], [1.68, 3.3, 13.63], [4.77, 4.97, 13.83], [5.35, 0.05, 13.88], [3.77, 7.81, 14.15], [0.0, 6.74, 14.75], [2.73, 1.86, 14.75], [1.68, 5.67, 15.35], [0.1, 3.67, 15.62], [0.68, 8.52, 15.67], [3.77, 0.41, 15.87], [1.04, 1.62, 15.95], [3.41, 3.28, 16.15], [2.83, 8.13, 16.2], [4.41, 6.13, 16.47], [2.73, 5.06, 17.07], [0.0, 0.17, 17.07], [1.04, 3.99, 17.67], [2.63, 1.98, 17.94], [2.05, 6.83, 17.99], [4.41, 8.5, 18.19], [1.68, 9.7, 18.27], [4.77, 1.6, 18.48], [5.35, 6.45, 18.52], [3.77, 4.44, 18.8], [0.0, 3.37, 19.4], [2.73, 8.26, 19.4], [1.7, 2.25, 19.99], [0.11, 0.35, 20.27], [0.66, 5.18, 20.28], [3.76, 6.8, 20.43], [1.03, 8.08, 20.64], [3.46, 9.65, 20.91], [2.79, 4.79, 20.75], [4.47, 2.65, 21.04], [2.8, 1.67, 21.74], [5.37, 6.62, 21.67], [1.08, 0.68, 22.44], [2.52, 8.3, 22.66], [2.09, 3.45, 22.45], [4.31, 5.07, 22.59], [1.63, 6.28, 22.79], [4.65, 8.05, 23.19], [5.45, 3.21, 22.96], [3.99, 1.5, 23.61], [0.03, 0.0, 24.05], [2.63, 4.9, 23.89], [1.46, 8.5, 24.56], [0.15, 6.59, 24.84], [0.8, 4.43, 24.71], [3.5, 6.12, 25.1], [3.1, 1.6, 45.15], [0.38, 3.44, 44.94], [3.1, 6.05, 45.31], [4.48, 9.48, 44.76], [1.71, 9.48, 44.76], [3.1, 3.45, 44.87], [0.38, 5.96, 44.93], [0.37, 0.9, 44.63], [3.1, 8.34, 44.58], [0.37, 6.97, 43.43], [3.1, 2.77, 43.07], [3.1, 8.37, 41.89], [0.37, 1.05, 41.88], [1.73, 4.73, 41.96], [4.46, 4.74, 41.96], [0.37, 8.14, 41.99], [3.1, 1.32, 41.88], [3.1, 5.87, 41.59], [0.37, 3.56, 42.25], [3.1, 2.35, 40.4], [0.37, 7.24, 40.4], [0.37, 3.57, 38.92], [3.1, 6.01, 38.92], [4.46, 9.67, 38.92], [1.74, 9.68, 38.92], [3.1, 3.4, 38.92], [0.37, 6.18, 38.92], [0.37, 1.08, 38.92], [3.1, 8.51, 38.92], [0.37, 7.24, 37.44], [3.1, 2.35, 37.44], [3.1, 8.46, 35.96], [0.37, 1.12, 35.97], [1.74, 4.79, 35.96], [4.47, 4.8, 35.96], [0.37, 8.29, 35.96], [3.1, 1.3, 35.96], [3.1, 5.96, 35.97], [0.37, 3.62, 35.96], [3.1, 2.35, 34.49], [0.37, 7.24, 34.48], [0.37, 3.57, 33.01], [3.1, 6.01, 33.01], [4.46, 9.67, 33.01], [1.74, 9.68, 33.01], [3.1, 3.4, 33.01], [0.37, 6.18, 33.01], [0.37, 1.08, 33.01], [3.1, 8.51, 33.01], [0.35, 7.19, 31.49], [3.11, 2.49, 31.41], [3.07, 8.52, 30.15], [0.4, 1.09, 30.07], [1.75, 4.74, 30.14], [4.46, 4.76, 30.13], [0.33, 8.27, 30.02], [3.13, 1.4, 29.94], [3.1, 5.94, 30.31], [0.38, 3.59, 29.98], [3.11, 2.2, 28.28], [0.32, 7.29, 28.49], [0.41, 3.42, 26.97], [3.02, 6.13, 27.44], [4.35, 9.76, 26.87], [1.65, 9.69, 26.76], [3.09, 3.2, 26.74], [0.35, 6.24, 27.02], [0.25, 0.87, 25.97], [3.01, 8.79, 27.6], [3.38, 2.17, 25.24]], "relaxed_positions_A": [[0.71, 5.68, 6.53], [3.46, 7.31, 7.07], [2.66, 5.28, 7.1], [3.91, 3.26, 7.25], [2.58, 2.1, 8.07], [5.28, 6.84, 7.78], [1.36, 0.52, 8.28], [2.69, 8.53, 8.76], [1.79, 3.82, 8.75], [4.29, 5.5, 9.01], [1.56, 6.65, 9.11], [4.81, 8.36, 9.28], [5.11, 3.49, 9.16], [3.84, 1.46, 9.48], [0.12, 0.34, 10.03], [2.61, 5.22, 10.2], [1.7, 9.03, 10.77], [0.07, 7.07, 11.01], [0.76, 2.15, 10.92], [3.74, 3.74, 11.2], [1.03, 5.05, 11.45], [3.4, 6.63, 11.55], [2.86, 1.69, 11.59], [4.42, 9.54, 11.83], [2.73, 8.43, 12.43], [0.0, 3.54, 12.43], [1.04, 7.36, 13.03], [2.63, 5.35, 13.3], [2.05, 0.43, 13.35], [4.41, 2.1, 13.55], [1.68, 3.3, 13.63], [4.77, 4.97, 13.83], [5.35, 0.05, 13.88], [3.77, 7.81, 14.15], [0.0, 6.74, 14.75], [2.73, 1.86, 14.75], [1.68, 5.67, 15.35], [0.1, 3.67, 15.62], [0.68, 8.52, 15.67], [3.77, 0.41, 15.87], [1.04, 1.62, 15.95], [3.41, 3.28, 16.15], [2.83, 8.13, 16.2], [4.41, 6.13, 16.47], [2.73, 5.06, 17.07], [0.0, 0.17, 17.07], [1.04, 3.99, 17.67], [2.63, 1.98, 17.94], [2.05, 6.83, 17.99], [4.41, 8.5, 18.19], [1.68, 9.7, 18.27], [4.77, 1.6, 18.48], [5.35, 6.45, 18.52], [3.77, 4.44, 18.8], [0.0, 3.37, 19.4], [2.73, 8.26, 19.4], [1.68, 2.27, 20.02], [0.11, 0.34, 20.29], [0.63, 5.14, 20.31], [3.76, 6.81, 20.45], [1.03, 8.04, 20.62], [3.42, 9.65, 20.89], [2.8, 4.77, 20.8], [4.44, 2.65, 21.04], [2.79, 1.66, 21.76], [5.37, 6.6, 21.69], [1.07, 0.68, 22.46], [2.54, 8.28, 22.69], [2.11, 3.42, 22.52], [4.32, 5.07, 22.66], [1.64, 6.24, 22.79], [4.69, 8.05, 23.16], [5.45, 3.16, 23.02], [3.94, 1.43, 23.63], [0.03, -0.02, 24.07], [2.64, 4.87, 23.95], [1.45, 8.49, 24.6], [0.14, 6.57, 24.88], [0.82, 4.41, 24.76], [3.44, 6.18, 25.12], [3.09, 1.62, 45.19], [0.37, 3.46, 44.97], [3.09, 6.07, 45.34], [4.48, 9.5, 44.8], [1.7, 9.5, 44.8], [3.09, 3.47, 44.9], [0.37, 5.98, 44.96], [0.36, 0.92, 44.66], [3.09, 8.36, 44.61], [0.37, 6.99, 43.46], [3.09, 2.79, 43.1], [3.09, 8.38, 41.92], [0.37, 1.07, 41.91], [1.73, 4.75, 42.0], [4.45, 4.76, 42.0], [0.37, 8.16, 42.02], [3.09, 1.34, 41.91], [3.09, 5.89, 41.62], [0.36, 3.58, 42.29], [3.09, 2.37, 40.43], [0.37, 7.26, 40.43], [0.37, 3.59, 38.95], [3.09, 6.03, 38.95], [4.46, 9.69, 38.95], [1.73, 9.7, 38.95], [3.09, 3.42, 38.95], [0.37, 6.2, 38.95], [0.36, 1.09, 38.96], [3.09, 8.52, 38.95], [0.36, 7.26, 37.48], [3.09, 2.37, 37.47], [3.09, 8.48, 36.0], [0.36, 1.14, 36.0], [1.73, 4.8, 36.0], [4.46, 4.82, 36.0], [0.37, 8.31, 36.0], [3.09, 1.31, 36.0], [3.09, 5.98, 36.0], [0.36, 3.64, 35.99], [3.09, 2.37, 34.52], [0.37, 7.26, 34.52], [0.37, 3.59, 33.04], [3.09, 6.03, 33.04], [4.46, 9.69, 33.04], [1.73, 9.7, 33.04], [3.09, 3.42, 33.04], [0.37, 6.2, 33.04], [0.36, 1.09, 33.04], [3.09, 8.52, 33.04], [0.35, 7.23, 31.53], [3.1, 2.5, 31.45], [3.07, 8.54, 30.18], [0.38, 1.11, 30.12], [1.75, 4.77, 30.16], [4.47, 4.78, 30.14], [0.33, 8.3, 30.06], [3.12, 1.43, 29.96], [3.1, 5.96, 30.34], [0.38, 3.61, 29.96], [3.13, 2.21, 28.31], [0.31, 7.27, 28.56], [0.42, 3.41, 27.04], [3.01, 6.14, 27.47], [4.33, 9.77, 26.87], [1.63, 9.72, 26.77], [3.12, 3.21, 26.76], [0.31, 6.21, 27.08], [0.22, 0.89, 25.98], [2.99, 8.81, 27.62], [3.4, 2.17, 25.25]], "largest_force_eV_per_A": 0.023}, "notes_on_the_results": {"known_limit": "An outer plane is only partly filled on BaCu₂O₂(100) (which keeps Cu of a plane of Cu₂) and GdScO₃(110) (which keeps O₂ of a plane of GdO₃). Such a face's bare levels may be far from a real surface's, and so may the line-up where the crystals hardly bond. The comparison with measurements didn't count these among its partly filled polar planes. Where our DFT code holds a lanthanide's 4f shell in the core, it uses pslibrary's PAW files with an added f projector. That projector was set by agreement with VASP, so a repeat in VASP isn't wholly independent. Where a line on other endings gives only their values, their warnings weren't printed. Such an ending may have a field, charge in its bands, next to no gap or rearranged atoms, as about half of those in a test of junctions did. Our DFT code often warns that a k-mesh, which is shifted off Γ, lacks the crystal's symmetry. For 107 bulk crystals with that warning, the HSE06 gaps were within 0.1 eV of VASP's. Its effect on the slabs is untested.", "warnings": ["In the slab of BaCu₂O₂, the elements' potentials have shifted from the bulk's by amounts that differ by 0.28 eV, and their mean places its edges."]}, "run_times": ["structure search with the learned potential PET-MAD and D3 (150 atoms): 518 s on 16 vCPUs (AMD EPYC).", "r²SCAN+rVV10 potentials and edges of a bulk crystal in our DFT code (20 atoms): 10 s on 16 vCPUs (AMD EPYC).", "HSE06 band edges of a bulk crystal in our DFT code (20 atoms): 62 s on 60 vCPUs (AMD EPYC).", "r²SCAN+rVV10 potentials and edges of a bulk crystal in our DFT code (10 atoms): 6 s on 16 vCPUs (AMD EPYC).", "HSE06 band edges of a bulk crystal in our DFT code (10 atoms): 7 s on 16 vCPUs (AMD EPYC).", "r²SCAN+rVV10 relaxation of a slab in our DFT code, 5 runs (80 to 150 atoms): 487 to 8,638 s each on 16 vCPUs (AMD EPYC, Intel Xeon).", "r²SCAN+rVV10 single point of a slab in our DFT code, 4 runs (80 to 150 atoms): 69 to 1,871 s each on 16 vCPUs (AMD EPYC, Intel Xeon).", "r²SCAN+rVV10 relaxation of a slab in our DFT code (70 atoms): 148 s on 16 vCPUs (AMD EPYC).", "r²SCAN+rVV10 single point of a slab in our DFT code (70 atoms): 45 s on 16 vCPUs (Intel Xeon)."]}